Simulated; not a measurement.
{"material": "Fm-3m PtIn₂(110) on F-43m ScPdSb(110)", "family": "metals on semiconductors and insulators", "design": {"substrate": "ScPdSb", "film": "PtIn2", "fit": 1}, "method": "One abrupt interface between two stoichiometric slabs in vacuum, at 0 K, with the film strained to the substrate. Indices are on the axes of each space group's standard setting. Each crystal was relaxed beforehand in r²SCAN+rVV10 in VASP. The learned potential PET-MAD ranked its faces and endings, and with D3 chose the arrangement, and but for magnetic metals and some other magnets set the film's thinning and inner displacements and each slab's far face, which DFT holds as they are. r²SCAN+rVV10 in our DFT code (PAW, 480 eV, dipole correction) relaxed up to 6 Å on each side of the interface, and the same atoms of each slab alone, for up to three pairs of endings. The values are those of the pair with the highest work of separation less the cost of its two cuts, which is the potential's less what the bare slabs gain in DFT. Band edges are those of the unstrained bulk crystals in HSE06, plus any spin–orbit shift from r²SCAN in VASP, lined up by the atoms' potentials in each slab's middle, and followed to the interface along any field there.", "check_against_measurements": {"summary": "The barriers were compared with published measurements on 249 pairs, whatever face was measured and with a pair's two barriers related by its measured gap, and were 0.45 eV off for electrons and 0.53 for holes (root mean square), with the largest misses on wide gaps. Their differences between two substrates under one metal beat predicting none, though for electrons only narrowly without the gaps of over 5 eV, but those between two metals on one substrate didn't: they were 0.44 eV off against 0.38, though 70% of those measured at 0.2 eV or more had the right sign. The works were compared with those of 62 pairs, mostly from liquid drops on ceramics or glass and then raised by 28% (the median by which the solid metals' calculated surface energies exceed their liquids' measured surface tensions), and were 0.76 J/m² too high on average, most of all on nitrides, SiC and diamond, and their differences were worse than predicting none (1.04 against 0.54 J/m²). The dipole is unchecked. Where two metals' barriers were calculated to differ by 0.65 eV or more, the measured difference was typically a third of that, so a ranking of metals is the calculation's, and may not hold in real contacts. The 25 electron barriers that were calculated at 0.6 eV or less, with 1.5 eV or more for holes, were 0.5 eV too low on average. About a fifth of the library was added after this comparison: most of its magnets, ordered alloys and semimetals, every crystal of over 24 atoms, and those with Pr, Nd or a noble gas. Eleven electron barriers with those metals, seven of them Cr's, were then 0.77 eV off, or 0.43 without Cr on BN, which was 2.2 eV too low. Three more were stopped unfinished.", "properties": {"electron barrier": {"bar": "missed, with an error in a change of substrate of 0.63 eV, against a bar of 0.40 and 1.31 for predicting no change", "least_change_taken_as_resolved": "0.65 eV"}, "hole barrier": {"bar": "missed, with an error in a change of substrate of 0.80 eV, against a bar of 0.40 and 1.71 for predicting no change", "least_change_taken_as_resolved": "0.8 eV"}}, "failed": {"a barrier's change between two metals on one substrate": "an error of 0.44 eV, against a bar of 0.40 and 0.38 for predicting no change", "work of separation": "an error in a change of 1.04 J/m², against a bar of 0.45 and 0.54 for predicting no change"}}, "known_limit": "Against measurements of liquid metals on crystals with a gap, this method's works of separation did worse than predicting no change. They are those of ideal, clean faces, and can be many times the measured ones, above all on diamond, SiC and nitrides. Our DFT code often warns that a k-mesh, which is shifted off Γ, lacks the crystal's symmetry. For 107 bulk crystals with that warning, the HSE06 gaps were within 0.1 eV of VASP's. Its effect on the slabs is untested.", "warnings": ["Nothing tests how far the two crystals would react in time, or whether this interface could be grown. Other faces, endings or oxygen contents can give very different values."], "caution": "Some of these results are doubtful; see the notes after them.", "substrate": {"formula": "ScPdSb", "space_group": "F-43m", "lattice_lengths_A": [6.328, 6.328, 6.328], "face": "(110)", "cells_in_the_ending": 1, "outer_planes_before_relaxing": "ScPdSb, ScPdSb at 2.2 Å", "on_the_relaxed_bare_face": "each element's outermost atom lies at a depth of 0.0 Å for Sb, 0.3 Å for Sc and 0.3 Å for Pd", "hse06_gap_eV": 0.4, "r2scan_rvv10_gap_without_spin_orbit_coupling_eV": 0.33, "spin_orbit_coupling_included": true, "bare_ionisation_energy_eV": 3.98, "bare_electron_affinity_eV": 3.58}, "film": {"formula": "PtIn2", "space_group": "Fm-3m", "lattice_lengths_A": [6.387, 6.387, 6.387], "face": "(110)", "cells_in_the_ending": 1, "outer_planes_before_relaxing": "PtIn₂, PtIn₂ at 2.3 Å", "on_the_relaxed_bare_face": "each element's outermost atom lies at a depth of 0.0 Å for In and 0.2 Å for Pt", "note": "The lattice lengths are the unstrained crystal's, and the bare levels the strained film's.", "bare_work_function_eV": 4.49}, "fit": "1 cell of PtIn₂(110) on 1 of ScPdSb(110), with [1-10] along [1-10], in 28.3 Å² and 48 atoms; the film is strained by −0.9% and −0.9% in the plane and +1.2% along its normal", "values": {"electron_barrier_eV": 0.45, "hole_barrier_eV": -0.05, "work_of_separation_J_per_m2": 2.36, "shortest_distance_across_A": 2.73, "interface_dipole_eV": 0.46}, "standard_errors": {"electron_barrier_eV": 0.2, "hole_barrier_eV": 0.2, "interface_dipole_eV": 0.2}, "definitions": {"electron_barrier_eV": "The substrate's conduction edge less the Fermi level.", "hole_barrier_eV": "The Fermi level less the substrate's valence edge.", "work_of_separation_J_per_m2": "The energy to part the interface into two relaxed slabs, with the film still strained.", "shortest_distance_across_A": "The shortest distance between an atom of the substrate and one of the film.", "interface_dipole_eV": "How far joining raises the film's levels against the substrate's, from where a common vacuum level puts them.", "standard_errors": "Rough allowances for tied endings, a field in a slab, charge in r²SCAN's bands or a semimetal's gap on the k-mesh. They aren't statistical, and leave out the method's own error."}, "search": ["the learned potential PET-MAD, with D3's dispersion, relaxed 32 placings, and has a work of separation of 2.48 J/m² for this one", "ScPdSb ends, before relaxing and in one cell of its face, in ScPdSb, ScPdSb at 2.2 Å", "PtIn₂ ends, before relaxing and in one cell of its face, in PtIn₂, PtIn₂ at 2.3 Å"], "other_endings": [], "bonding": "shortest distance across 2.73 Å (Pt–Sb, the film's atom first); contacts within 1.17 times their covalent radii and 0.7 Å of both atoms' shortest: Pt–Sb 3.5 per nm² at 2.73 Å, Pt–Sc 3.5 per nm² at 2.73 Å, In–Pd 7.1 per nm² at 2.76–2.77 Å, In–Sc 7.1 per nm² at 3.18 Å, In–Sb 7.1 per nm² at 3.26 Å", "structure": {"cell_A": [[4.475, 0.0, 0.0], [0.0, 6.328, 0.0], [0.0, 0.0, 48.0]], "symbols": "Sc Pd Sb Sc Pd Sb Sc Pd Sb Sc Pd Sb Sc Pd Sb Sc Pd Sb Sc Pd Sb Sc Pd Sb Sc Pd Sb Sc Pd Sb Pt In In Pt In In Pt In In Pt In In Pt In In Pt In In", "substrate_atoms": 30, "positions_from_the_learned_potential_A": [[2.24, 3.11, 7.31], [0.01, 1.5, 7.29], [2.25, 6.23, 7.02], [0.0, 6.32, 9.38], [2.24, 4.74, 9.44], [0.0, 3.17, 9.41], [2.24, 3.16, 11.65], [0.0, 1.58, 11.65], [2.24, 0.0, 11.65], [0.0, 0.0, 13.89], [2.24, 4.75, 13.89], [0.0, 3.16, 13.89], [2.24, 3.16, 16.12], [0.0, 1.58, 16.12], [2.24, 0.0, 16.12], [0.0, 0.0, 18.36], [2.24, 4.75, 18.36], [0.0, 3.16, 18.36], [2.24, 3.16, 20.6], [0.0, 1.58, 20.6], [2.24, 0.0, 20.6], [4.47, 6.32, 22.82], [2.23, 4.75, 22.83], [4.47, 3.16, 22.82], [2.23, 3.15, 25.03], [4.47, 1.57, 25.04], [2.23, 6.32, 25.06], [4.47, 0.01, 27.28], [2.23, 4.75, 27.3], [4.47, 3.18, 27.25], [2.22, 4.76, 40.84], [4.46, 3.2, 40.98], [4.46, 6.32, 40.98], [4.46, 1.6, 38.68], [2.23, 0.02, 38.65], [2.22, 3.19, 38.64], [2.23, 4.77, 36.39], [4.46, 3.17, 36.39], [4.46, 0.04, 36.39], [4.46, 1.6, 34.12], [2.23, 0.02, 34.12], [2.23, 3.2, 34.13], [2.23, 4.79, 31.89], [4.46, 3.2, 31.87], [4.46, 0.09, 31.78], [4.46, 1.63, 29.5], [2.23, 0.02, 29.56], [2.23, 3.23, 29.62]], "relaxed_positions_A": [[2.24, 3.11, 7.31], [0.01, 1.5, 7.29], [2.25, 6.23, 7.02], [0.0, 6.32, 9.38], [2.24, 4.74, 9.44], [0.0, 3.17, 9.41], [2.24, 3.16, 11.65], [0.0, 1.58, 11.65], [2.24, 0.0, 11.65], [0.0, 0.0, 13.89], [2.24, 4.75, 13.89], [0.0, 3.16, 13.89], [2.24, 3.16, 16.12], [0.0, 1.58, 16.12], [2.24, 0.0, 16.12], [0.0, 0.0, 18.36], [2.24, 4.75, 18.36], [0.0, 3.16, 18.36], [2.24, 3.16, 20.6], [0.0, 1.58, 20.6], [2.24, 0.0, 20.6], [4.47, 6.32, 22.83], [2.24, 4.75, 22.83], [4.47, 3.17, 22.83], [2.23, 3.16, 25.06], [4.47, 1.58, 25.05], [2.23, 6.33, 25.07], [4.47, 0.02, 27.32], [2.23, 4.76, 27.31], [4.47, 3.18, 27.26], [2.23, 4.71, 40.9], [4.46, 3.15, 41.04], [4.46, 6.27, 41.04], [4.47, 1.55, 38.74], [2.23, -0.04, 38.71], [2.23, 3.13, 38.7], [2.23, 4.71, 36.45], [4.47, 3.12, 36.45], [4.47, -0.01, 36.45], [4.47, 1.57, 34.17], [2.23, -0.02, 34.17], [2.23, 3.19, 34.15], [2.23, 4.8, 31.9], [4.47, 3.19, 31.94], [4.47, 0.09, 31.79], [4.47, 1.64, 29.52], [2.23, 0.01, 29.58], [2.23, 3.26, 29.63]], "largest_force_eV_per_A": 0.01}, "notes_on_the_results": {"warnings": ["The Fermi level has reached r²SCAN's own valence band, whose carriers hold it back, so the barriers are less sure. The edges are read just behind the relaxed atoms.", "A negative barrier's size isn't reliable, since the edges were corrected after the charge had settled, and the k-mesh misses the band's extremum. It means that there is little or no barrier, and that the other is about the gap."]}, "run_times": ["structure search with the learned potential PET-MAD and D3 (48 atoms): 82 s on 16 vCPUs (AMD EPYC).", "r²SCAN+rVV10 potentials and edges of a bulk crystal in our DFT code (3 atoms): 10 s on 16 vCPUs (Intel Xeon).", "HSE06 band edges of a bulk crystal in our DFT code (3 atoms): 9 s on 16 vCPUs (AMD EPYC).", "r²SCAN+rVV10 relaxation of a slab in our DFT code, 3 runs (18 to 48 atoms): 61 to 214 s each on 16 vCPUs (Intel Xeon).", "r²SCAN+rVV10 single point of a slab in our DFT code, 3 runs (18 to 48 atoms): 56 to 176 s each on 16 vCPUs (Intel Xeon)."]}